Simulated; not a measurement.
{"property": "migration barrier, by several methods", "host": "C", "host_structure": "diamond-cubic", "defect": "interstitial Fe", "charge": 0, "unpaired_electrons": 2, "definition": "The highest point of the lowest path that was found on which the guest can travel without end in at least one direction, counted from the defect's lowest form (a form is a relaxed local minimum), at a fixed charge and spin. As for diffusion in equilibrium, the path needn't pass through that form, though a guest that starts there has to get out of it first. The guest may take a host atom's site while that atom stays beside it (within 3.3 Å for the lowest form, unless the path has a lower one, and about 4.7 Å on the way, or 0.3 Å more in the larger cell). It leaves out the energy to form the defect, and any trapping at others. That path is r²SCAN's, for travel in all three dimensions. A rough first look in r²SCAN tried the charges +3, +2, +1 and 0, and set aside +3, for which it had no lowest form that held its carriers. This one was taken as the lowest of the rest over part of the gap. It needn't be the stable one at a given Fermi level.", "in_every_method": "The structures are r²SCAN's, in fixed supercells on the host's r²SCAN lattice, and the other methods' values are at those. A method shares the doubts of those that it builds on. There is no zero-point, thermal or spin–orbit term, and the two functionals have no added dispersion term. The number of unpaired electrons is held.", "check_against_measurements": "The measured barriers were of guests and vacancies, mostly in silicon, all under 2.1 eV, and none of a halogen. RPA+ and CCSD(T) came no nearer than r²SCAN. The search can miss a lower form or path, which no later method would mend, and a measured barrier can include trapping or be along a harder direction.", "methods": [{"method": "r²SCAN", "program": "dft", "how": "Plane-wave PAW DFT, on the host's r²SCAN lattice, with the supercell fixed and all atoms free. Forms were relaxed from many starts and joined by climbing-image elastic bands, in r²SCAN at 420 eV, in 128 sites with one mean-value k-point. The search then went on from its low forms and hops in 432 sites with the Γ point. In all it took 141 relaxations and 149 bands in r²SCAN. r²SCAN's barrier is from single points on the deciding structures, at 520 eV with one mean-value k-point. Those runs were made earlier, and aren't among the times below.", "known_error": "It missed 20 measured barriers in covalent semiconductors by 0.11 eV on average (at worst 0.75 too low).", "barrier_eV": 1.11}, {"method": "HSE06", "program": "dft", "how": "r²SCAN's value, plus the change from r²SCAN to HSE06 in self-consistent single points, in 128 sites at 520 eV with one mean-value k-point.", "known_error": "It missed 20 measured barriers in covalent semiconductors by 0.14 eV on average (at worst 0.76 too low).", "barrier_eV": 0.64}, {"method": "RPA+ on r²SCAN's orbitals", "program": "dft", "how": "r²SCAN's value, plus the change from r²SCAN to exact exchange with random-phase correlation and a local short-range correction, evaluated once on r²SCAN's orbitals. That is for the whole cell of 128 sites at 500 eV, without the cores' correlation, at the one k-point (½, ½, 0).", "known_error": "It missed 19 measured barriers in covalent semiconductors by 0.11 eV on average (at worst 0.78 too low). Another k-point moved its change by up to 0.24 eV in a test with a small gap, and by 0.03 or less in four others.", "barrier_eV": 0.94, "each_run_with_its_scf": ["23.1 minutes on 32 vCPUs, with 29 GiB", "23.5 minutes on 32 vCPUs, with 30 GiB"]}, {"method": "RPA+ on HSE06's orbitals", "program": "dft", "how": "HSE06's value, plus the change from HSE06 to exact exchange with random-phase correlation and a local short-range correction, evaluated once on HSE06's orbitals. That is for the whole cell of 128 sites at 500 eV, without the cores' correlation, at the one k-point (½, ½, 0).", "known_error": "It missed 20 measured barriers in covalent semiconductors by 0.11 eV on average (at worst 0.77 too low). Other k-points moved its change by up to 0.05 eV in five hops in Si and Ge.", "barrier_eV": 0.89, "each_run_with_its_scf": ["30.1 minutes on 32 vCPUs, with 37 GiB", "27.6 minutes on 32 vCPUs, with 37 GiB"]}, {"method": "CCSD(T) embedded in RPA+", "program": "dft", "how": "The value in RPA+ on HSE06's orbitals, plus the change when coupled cluster with singles, doubles and perturbative triples replaces it for 64 electrons on and around 1 Fe and 8 C, in the same cell and at the same k-point. It keeps about 8 to 11 virtual natural orbitals for each occupied one, with an MP2 correction for more. The rest of the crystal stays in RPA+.", "known_error": "It missed 20 measured barriers in covalent semiconductors by 0.11 eV on average (at worst 0.73 too low). A larger region or more virtual orbitals moved it by up to 0.03 eV in five simple closed-shell hops.", "barrier_eV": 1.11, "each_run_with_its_scf_and_rpa": ["89.1 minutes on 60 vCPUs, with 93 GiB", "124.1 minutes on 60 vCPUs, with 93 GiB"]}], "warnings_in_those_runs": {"correlation_precision": "With these settings, the correlated method runs partly below double precision."}, "structures": {"about": "r²SCAN's places in the smaller cell, in Å, of the atoms near the change, at the minimum and then at the saddle, where like atoms are paired by nearness. The saddle needn't lie beside the minimum, so the arrows needn't show a single hop, and an atom's periodic image may be nearer to the guest than the place that is shown. A star marks CCSD(T)'s region.", "unit_cell_ang": [[3.56, 0.0, 0.0], [0.0, 3.56, 0.0], [0.0, 0.0, 3.56]], "supercell_ang": [[0.0, 7.12, 7.12], [7.12, 0.0, 7.12], [7.12, 7.12, 0.0]], "atoms": ["Fe* 0.00 0.00 0.00 → -0.33 -0.33 -0.56", "C* -0.76 -1.08 1.08 → -0.71 -1.00 1.02", "C* 0.01 -1.84 0.09 → 0.02 -1.91 0.13", "C* 1.15 -0.66 -1.18 → 1.24 -0.68 -1.27", "C* -1.80 0.25 -0.25 → -1.91 0.37 -0.20", "C* 0.13 0.15 -2.01 → 0.33 0.05 -2.15", "C* 1.14 1.18 0.67 → 0.97 0.99 0.75", "C* -0.89 1.12 -1.12 → -1.02 1.26 -0.94", "C* 0.01 -0.08 1.84 → 0.12 0.06 1.74", "C 2.00 0.18 -0.18 → 1.94 0.14 -0.18", "C 0.13 2.01 -0.14 → 0.05 1.96 -0.11", "C -1.66 -1.65 -1.88 → -1.65 -1.63 -1.88", "C -0.80 -2.57 -0.97 → -0.80 -2.61 -0.95", "C -2.58 -0.75 -1.03 → -2.61 -0.71 -1.03", "C -0.78 -0.77 -2.81 → -0.73 -0.78 -2.87", "C -0.80 0.97 2.57 → -0.79 1.00 2.56", "C -2.58 1.03 0.75 → -2.63 1.06 0.82", "C 1.02 -2.60 0.81 → 1.05 -2.61 0.82", "C 1.02 -0.80 2.61 → 1.02 -0.78 2.59", "C 2.78 -0.76 0.76 → 2.78 -0.77 0.75", "C 1.90 -1.67 -1.92 → 1.95 -1.71 -1.95", "C -1.66 1.88 1.65 → -1.68 1.91 1.68", "C -1.79 -1.74 1.75 → -1.73 -1.70 1.73", "C -0.78 2.81 0.77 → -0.80 2.83 0.79", "C 1.00 1.05 -2.83 → 1.04 1.07 -2.86", "C 1.89 -1.66 1.67 → 1.90 -1.66 1.67", "C -1.71 1.96 -1.96 → -1.72 1.97 -1.96", "C 1.90 1.92 1.67 → 1.87 1.89 1.65", "C 1.00 2.84 -1.05 → 0.98 2.80 -1.02", "C 2.83 1.05 -1.05 → 2.80 1.04 -1.02"]}, "run_times": ["r²SCAN single point, in the DFT code, 2 runs (129 atoms): 12 to 19 s each on 16 vCPUs (AMD EPYC).", "HSE06 single point, in the DFT code, 2 runs (129 atoms): 70 to 126 s each on 16 vCPUs (AMD EPYC).", "RPA+ single point on r²SCAN's orbitals, in the DFT code, 2 runs (129 atoms): 1,385 to 1,409 s each on 32 vCPUs (AMD EPYC).", "RPA+ single point on HSE06's orbitals, in the DFT code, 2 runs (129 atoms): 1,657 to 1,808 s each on 32 vCPUs (AMD EPYC).", "CCSD(T) within RPA+ single point on HSE06's orbitals, in the DFT code, 2 runs (129 atoms): 5,349 to 7,449 s each on 60 vCPUs (Intel Xeon)."]}